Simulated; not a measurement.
{"series": "Ir clusters on TiN(111), with a full layer of NH in the places of the next N", "what_changes": "the number of atoms", "about": "These values are gathered from the members' own records, and the series may have further members that aren't given here. A pair of members is compared in the methods that have both. The methods disagree on it if two put it in opposite orders, each by more than any stated margin, and it's otherwise too close to tell if one is within that margin. Signs are counted likewise. A percentage is null where the mean size is within the margin. Agreement between methods doesn't show that they're right.", "quantities": [{"quantity": "binding of the last atom, against a lone adatom, in eV", "methods_and_checks": ["Slab DFT in our DFT code, on the lowest flat and heaped clusters that a search with learned potentials and DFT found. Each semilocal method relaxed those, and any hybrid's or VASP's values are single points. A positive binding is a gain. One that breaks or much stretches a bond of the slab counts as reacted, and is used only where no other was found, or where most clusters react. A cluster is heaped if an atom sits on top of others, or stands over 1.2 Å above one and clearly further from the slab, so an upright one counts. Any other is called flat, and can be tilted, puckered or even three-dimensional. Either may be a saddle. This method missed our own marks against measurements. In r²SCAN+rVV10, dimers' binding on metals had a median error of 47% (0.09 eV; always guessing the measured median gives 34%), too strong in 6 of 14, with the right sign in 10 of 11 changes over 0.1 eV. Lone atoms' binding, nearly all on metals, had a median error of 26% (0.53 eV; always guessing the measured median gives 15%), too strong in 21 of 26, with the right sign in 48 of 62 changes over 0.1 eV. Whether the flat cluster of six is the lower gave the observed wetting in 50 of 59 pairs, and wrongly said 'wets' in 9 and 'does not wet' in 0, while guessing that metals alone are wetted gets 50. No nitride, silica or passivated face was among these. The search can miss a form's lowest cluster, and the slab, its mesh or a sheet's cell can be too small. A search of twice the effort from another seed, on 25 random pairs whose surface mostly stays intact, ended over 0.1 eV lower for 8 of 129 structures and as much higher for 1 (by at most 1.2 eV, or 11% of that one's binding against free atoms). It found 6 forms that the first hadn't, and missed 3. With a denser mesh (and a metal one layer thicker) or a wider sheet, the binding per atom of 12 clusters of four against free atoms moved by at most 0.09 eV (2%). Heaped less flat moved by at most 0.11 eV (10% of its mean size), but for one case whose new search missed the lowest heap, by 2.0 eV."], "members": [{"member": "2 atoms", "note": "A reacted structure lies 2.8 eV lower in r²SCAN+rVV10. Its own record lists doubts.", "r²SCAN+rVV10": 0.87, "RPBE": 1.25, "PBEsol": -0.03}, {"member": "5 atoms", "note": "A reacted structure lies 3.2 eV lower in r²SCAN+rVV10. Its own record lists doubts.", "r²SCAN+rVV10": 2.37, "RPBE": 2.52, "PBEsol": 1.17}, {"member": "6 atoms", "note": "A reacted structure lies 2.7 eV lower in r²SCAN+rVV10. Its own record lists doubts.", "r²SCAN+rVV10": 2.71, "RPBE": 2.68, "PBEsol": 2.27}], "agreement": {"margin": 0.05, "all methods": {"on_each_member's_sign": {"agree": 2, "disagree": 0, "too_close_to_tell": 1}, "on_each_pair's_order": {"agree": 3, "disagree": 0}}, "RPBE against r²SCAN+rVV10": {"on_each_member's_sign": {"agree": 3, "disagree": 0}, "on_each_pair's_order": {"agree": 3, "disagree": 0}, "mean_difference": 0.167, "mean_absolute_difference_as_percent_of_the_mean_size": 9.4, "mean_absolute_difference_in_changes_between_members_as_percent_of_their_mean_size": 22.3}, "PBEsol against r²SCAN+rVV10": {"on_each_member's_sign": {"agree": 2, "disagree": 0, "too_close_to_tell": 1}, "on_each_pair's_order": {"agree": 3, "disagree": 0}, "mean_difference": -0.847, "mean_absolute_difference_as_percent_of_the_mean_size": 42.7, "mean_absolute_difference_in_changes_between_members_as_percent_of_their_mean_size": 41.3}}}, {"quantity": "energy per atom over the bulk metal, in eV", "methods_and_checks": ["Slab DFT in our DFT code, on the lowest flat and heaped clusters that a search with learned potentials and DFT found. Each semilocal method relaxed those, and any hybrid's or VASP's values are single points. A positive binding is a gain. One that breaks or much stretches a bond of the slab counts as reacted, and is used only where no other was found, or where most clusters react. A cluster is heaped if an atom sits on top of others, or stands over 1.2 Å above one and clearly further from the slab, so an upright one counts. Any other is called flat, and can be tilted, puckered or even three-dimensional. Either may be a saddle. This method missed our own marks against measurements. In r²SCAN+rVV10, dimers' binding on metals had a median error of 47% (0.09 eV; always guessing the measured median gives 34%), too strong in 6 of 14, with the right sign in 10 of 11 changes over 0.1 eV. Lone atoms' binding, nearly all on metals, had a median error of 26% (0.53 eV; always guessing the measured median gives 15%), too strong in 21 of 26, with the right sign in 48 of 62 changes over 0.1 eV. Whether the flat cluster of six is the lower gave the observed wetting in 50 of 59 pairs, and wrongly said 'wets' in 9 and 'does not wet' in 0, while guessing that metals alone are wetted gets 50. No nitride, silica or passivated face was among these. The search can miss a form's lowest cluster, and the slab, its mesh or a sheet's cell can be too small. A search of twice the effort from another seed, on 25 random pairs whose surface mostly stays intact, ended over 0.1 eV lower for 8 of 129 structures and as much higher for 1 (by at most 1.2 eV, or 11% of that one's binding against free atoms). It found 6 forms that the first hadn't, and missed 3. With a denser mesh (and a metal one layer thicker) or a wider sheet, the binding per atom of 12 clusters of four against free atoms moved by at most 0.09 eV (2%). Heaped less flat moved by at most 0.11 eV (10% of its mean size), but for one case whose new search missed the lowest heap, by 2.0 eV."], "members": [{"member": "2 atoms", "note": "A reacted structure lies 2.8 eV lower in r²SCAN+rVV10. Its own record lists doubts.", "r²SCAN+rVV10": 4.14, "RPBE": 3.54, "PBEsol": 3.96}, {"member": "4 atoms", "note": "A reacted structure lies 3.4 eV lower in r²SCAN+rVV10. Its own record lists doubts.", "r²SCAN+rVV10": 3.41, "RPBE": 3.0, "PBEsol": 3.3}, {"member": "5 atoms", "note": "A reacted structure lies 3.2 eV lower in r²SCAN+rVV10. Its own record lists doubts.", "r²SCAN+rVV10": 3.17, "RPBE": 2.73, "PBEsol": 3.2}, {"member": "6 atoms", "note": "A reacted structure lies 2.7 eV lower in r²SCAN+rVV10. Its own record lists doubts.", "r²SCAN+rVV10": 2.95, "RPBE": 2.52, "PBEsol": 2.94}], "agreement": {"margin": 0.04, "all methods": {"on_each_member's_sign": {"agree": 4, "disagree": 0}, "on_each_pair's_order": {"agree": 6, "disagree": 0}}, "RPBE against r²SCAN+rVV10": {"on_each_member's_sign": {"agree": 4, "disagree": 0}, "on_each_pair's_order": {"agree": 6, "disagree": 0}, "mean_difference": -0.47, "mean_absolute_difference_as_percent_of_the_mean_size": 13.8, "mean_absolute_difference_in_changes_between_members_as_percent_of_their_mean_size": 15.2}, "PBEsol against r²SCAN+rVV10": {"on_each_member's_sign": {"agree": 4, "disagree": 0}, "on_each_pair's_order": {"agree": 6, "disagree": 0}, "mean_difference": -0.0675, "mean_absolute_difference_as_percent_of_the_mean_size": 2.4, "mean_absolute_difference_in_changes_between_members_as_percent_of_their_mean_size": 19.2}}}]}